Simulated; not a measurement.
{"property": "binding of a point defect to a dislocation", "host": "Mo", "host_structure": "bcc", "dislocation": "1/2⟨111⟩ screw dislocation", "burgers_vector": "1/2⟨111⟩, 2.71 Å long", "line": "⟨111⟩", "defect": "Ru in place of Mo", "series": ["Substitutes for Mo, and its vacancy, at the 1/2⟨111⟩ screw dislocation in Mo, by defect", "Ru in place of Mo at the dislocations of Mo, by dislocation", "Substitutional Ru at the 1/2⟨111⟩ screw dislocation in bcc elements, by host"], "definition": "The defect's energy in the perfect crystal less that at its best place found at the core, each over the same cell without it, so that a positive value means attraction. The defect is defined by the atoms added and removed, and may take any shape.", "cell": "A periodic cell of 693 atoms, 8.1 Å long along the line, has two straight dislocations of opposite sign. Each lies 24 Å from the nearest other, and the cell was strained to cancel its mean normal stresses across the line, which leaves shear stresses of up to 0.2 GPa. One dislocation takes the defect.", "method": "Plane-wave PAW DFT in our DFT code, at 0 K, with no vibrations or spin–orbit coupling. Every run has a cutoff of 330 eV (the middle of its fade, and below the program's default for many elements) and Gaussian smearing of 0.25 eV. PBEsol relaxed the structures, at its own lattice. The values in r²SCAN and RPBE are single points on those, scaled to each one's own volume. Each supercell's energy follows our DFT code's search for lower electronic states, magnetic ones included. The reference is a perfect supercell of 216 atoms with the same length along the line. Forces are under 0.02 eV/Å, with the atoms over 11 Å across the line from the defect held, on a 1×1×2 k-mesh that is shifted by a quarter step. Half-shifted meshes of 2×2×6 and 3×3×8 in the two cells, run from the same moments with no new search, change PBEsol's binding by -0.07 eV, which is added to each method's value. They also decide between places within 0.08 eV.", "search": "At the core the learned potential PET-MAD made 23 relaxations, from unlike sites and from random leaps. DFT relaxed 5 structures: the lowest of those and some sites picked for their strain or bonding. The perfect crystal was searched likewise, with 1 in DFT.", "known_errors": "This kind of calculation narrowly missed its check against measurements. r²SCAN gave 9 of 13 bindings within a factor of 1.5 (median error 18%), while H in Al, N in Fe, O in Ta and Ag in Al were 36 to 70% too weak. Differences between like cases had 13 of 16 signs right, but a median error of 53%, where 50% was allowed. That covers only the hosts Al, Fe, Ni, Cu, Ag, Ta and W. In a test with embedded-atom potentials, this cell bound a vacancy 0% more strongly in W and 6% more strongly in Fe than a cell over twice as wide. In 5 DFT repeats, a line at least half as long again changed the binding by 0.015 eV (3%) on average. In 11 random cases, a search twice as wide and from another seed changed none by over 0.03 eV (3%). On nine bindings in Al, Cu, Mo and W, eight of them in smaller cells, r²SCAN in VASP differed by 0.012 eV (2%) on average, and by at most 0.035 eV (9%). On 27 in Al, Nb and Ta it differed by 0.029 eV (4%) on average, and most for Fe, whose moments differed too: by 0.12 eV (14%) in Ta, and by 0.23 eV in Nb, where our DFT code found no binding. In 58 tests of r²SCAN, PBEsol and RPBE on small cells, these settings gave forces within 0.5% of those at 600 eV with the default cores.", "binding_energy_eV": {"PBEsol": 0.58, "r²SCAN": 0.55, "RPBE": 0.54}, "agreement": "All find attraction. They span 0.04 eV, or 7% of their mean size.", "by_place": {"about": "PBEsol's binding at each unlike place that it relaxed, on the relaxations' mesh, plus the finer meshes' change of the best place's binding. So the other rows can be 0.1 eV off.", "columns": ["x from the core's middle (Å)", "y", "the clean site's volume (% over the crystal's)", "nearest atoms", "binding (eV)"], "rows": [[0.0, 1.6, 3.3, "12 Mo at 2.63–3.21 Å", 0.58], [0.0, -3.1, 1.6, "12 Mo at 2.60–3.09 Å", 0.31], [-1.4, 3.7, 0.8, "13 Mo at 2.62–3.19 Å", 0.28], [0.0, 10.4, -0.2, "14 Mo at 2.68–3.18 Å", 0.02], [-12.9, -11.8, 0.1, "14 Mo at 2.72–3.11 Å", -0.03, "between the dislocations"]]}, "structures_in_PBEsol": {"about": "Of the main states. Atoms are given in Å from the guest, with z along the line, and at the core y normal to {110}. The crystal's nearest neighbours are 2.71 Å apart. A Löwdin charge depends on its basis, and suits only a comparison of the two places.", "clean_core": {"atoms_unlike_the_crystal's_by_common_neighbour_analysis_in_2.71_ang_of_line": {"other": 3}}, "at_the_core": {"ang_from_the_core's_middle": 1.6, "clean_site's_Voronoi_volume_percent_over_the_crystal's": 3.3, "nearest_atoms": "12 Mo at 2.63–3.21 Å", "ang_off_its_site": 0.02, "host_atoms_that_moved_over_0.3_bonds": 0, "Lowdin_charge_e": 0.11, "moment_added_to_the_cell_muB": 0.0, "atoms": ["Ru 0.00 0.00 0.00", "Mo -2.60 -0.04 -0.40", "Mo 2.61 -0.04 0.38", "Mo -0.02 -0.03 2.71", "Mo 0.03 -0.03 -2.71", "Mo 1.30 -2.23 0.89", "Mo -1.29 -2.23 -0.91", "Mo -1.29 2.18 1.07", "Mo 1.30 2.18 -1.09", "Mo 1.27 2.18 1.63", "Mo -1.26 2.18 -1.64", "Mo -1.31 -2.29 1.81", "Mo 1.32 -2.29 -1.83", "Mo -2.63 -0.05 2.31", "Mo 2.64 -0.05 -2.33", "Mo 2.59 -0.04 3.10", "Mo -2.58 -0.04 -3.12"]}, "in_the_perfect_crystal": {"nearest_atoms": "14 Mo at 2.72–3.10 Å", "ang_off_its_site": 0.0, "host_atoms_that_moved_over_0.3_bonds": 0, "Lowdin_charge_e": 0.14, "moment_added_to_the_cell_muB": 0.0, "atoms": ["Ru 0.00 0.00 0.00", "Mo 0.00 0.00 -2.72", "Mo 0.00 0.00 2.72", "Mo -2.57 0.00 -0.91", "Mo -1.29 -2.22 0.91", "Mo 2.57 0.00 0.91", "Mo 1.29 -2.23 -0.91", "Mo 1.29 2.23 -0.91", "Mo -1.29 2.23 0.91", "Mo -1.26 -2.19 -1.79", "Mo 1.26 -2.19 1.79", "Mo 1.26 2.19 1.79", "Mo -1.26 2.19 -1.79", "Mo 2.53 0.00 -1.79", "Mo -2.53 0.00 1.79"]}}, "run_times": ["PBEsol relaxation of the host alone in the dipole's cell, with a search for lower electronic states, in our DFT code (693 atoms): 229 s on one H100.", "a search of a defect's sites and shapes, with the learned potential PET-MAD, 2 runs (216 to 693 atoms): 53 to 58 s each on 16 vCPUs (AMD EPYC, Intel Xeon).", "PBEsol relaxation of the defect in the dipole's cell, with a search for lower electronic states, in our DFT code, 4 runs (693 atoms): 219 to 244 s each on one H200.", "PBEsol relaxation of the defect in the dipole's cell, with a search for lower electronic states, in our DFT code (693 atoms): 229 s on one H100.", "PBEsol single point of the host alone in the dipole's cell, on a finer mesh, in our DFT code (693 atoms): 78 s on one H200.", "PBEsol single point of the defect in the dipole's cell, on a finer mesh, in our DFT code (693 atoms): 81 s on one H200.", "r²SCAN single point of the defect in the dipole's cell, with a search for lower electronic states, in our DFT code (693 atoms): 366 s on one H200.", "r²SCAN single point of the host alone in the dipole's cell, with a search for lower electronic states, in our DFT code (693 atoms): 332 s on one H200.", "RPBE single point of the defect in the dipole's cell, with a search for lower electronic states, in our DFT code (693 atoms): 202 s on one H200.", "RPBE single point of the host alone in the dipole's cell, with a search for lower electronic states, in our DFT code (693 atoms): 180 s on one H200.", "PBEsol relaxation of the host alone in the perfect supercell, with a search for lower electronic states, in our DFT code (216 atoms): 694 s on 16 vCPUs (AMD EPYC).", "PBEsol relaxation of the defect in the perfect supercell, with a search for lower electronic states, in our DFT code (216 atoms): 767 s on 16 vCPUs (AMD EPYC).", "PBEsol single point of the host alone in the perfect supercell, on a finer mesh, in our DFT code (216 atoms): 24 s on one H100.", "PBEsol single point of the defect in the perfect supercell, on a finer mesh, in our DFT code (216 atoms): 26 s on one H200.", "r²SCAN single point of the defect in the perfect supercell, with a search for lower electronic states, in our DFT code (216 atoms): 1,323 s on 16 vCPUs (AMD EPYC).", "r²SCAN single point of the host alone in the perfect supercell, with a search for lower electronic states, in our DFT code (216 atoms): 1,395 s on 16 vCPUs (AMD EPYC).", "RPBE single point of the defect in the perfect supercell, with a search for lower electronic states, in our DFT code (216 atoms): 778 s on 16 vCPUs (AMD EPYC).", "RPBE single point of the host alone in the perfect supercell, with a search for lower electronic states, in our DFT code (216 atoms): 748 s on 16 vCPUs (AMD EPYC)."]}